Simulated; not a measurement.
{"series": "Core-level shifts of the host's atoms around native defects in 4H-SiC", "what_changes": "the defect, its site and its charge", "about": "These values are gathered from the members' own records, and the series may have further members that aren't given here. A pair of members is compared in the methods that have both. The methods disagree on it if two put it in opposite orders, each by more than any stated margin, and it's otherwise too close to tell if one is within that margin. Signs are counted likewise. A percentage is null where the mean size is within the margin. Agreement between methods doesn't show that they're right.", "quantities": [{"quantity": "the C 1s shift of any C that is bonded to H, or else of the defect's own C, or else of the one whose bonds it changes most, or if our count of bonds finds none, of the one within 5.5 Å that has the largest initial-state shift, against its own site in the perfect crystal (or, if it's on none, the mean of the sites), in eV", "methods_and_checks": ["Each is a ΔSCF shift in VASP, with a whole core hole, on r²SCAN's structure in a cell of 160 sites, and is positive for a higher binding energy. A small v is a vacancy. This method missed its lab check: r²SCAN's shifts of hosts' atoms were a mean 56% off those measured for the same bonds at surfaces, at interfaces and in films, mostly too large at charged defects and too small at neutral ones, and its shifts of guests were 89% off. That of Si–H in silicon had the wrong sign, and no metal's line was checked."], "members": [{"member": "C_Si(0)", "note": "The C is part of the defect itself, on no site of C's own or sharing one, and has 4 C at 1.67 to 1.68 Å. The site of Si that holds C is of kind 1 of 2, which has 4 C at 1.88 to 1.89 Å in the perfect crystal.", "r²SCAN": 3.4, "HSE06": 3.47, "PBEsol": 3.25}, {"member": "C_Si–C_Si(+2)", "note": "The C is part of the defect itself, on no site of C's own or sharing one, and has 4 C at 1.49 to 1.85 Å. The site of Si that holds C is of kind 1 of 2, which has 4 C at 1.88 to 1.89 Å in the perfect crystal. The site of Si that holds C is of kind 1 of 2, which has 4 C at 1.88 to 1.89 Å in the perfect crystal.", "r²SCAN": 4.38, "HSE06": 4.53, "PBEsol": 4.13}, {"member": "C_Si–Si_C(0)", "note": "The C is part of the defect itself, on no site of C's own or sharing one, and has 3 C at 1.65 to 1.66 Å and 1 Si at 1.85 Å. The site of Si that holds C is of kind 1 of 2, which has 4 C at 1.88 to 1.89 Å in the perfect crystal. The site of C that holds Si is of kind 1 of 2, which has 4 Si at 1.88 to 1.90 Å in the perfect crystal.", "r²SCAN": 2.3, "HSE06": 2.33, "PBEsol": 2.21}, {"member": "C_i(-2)", "note": "The C is part of the defect itself, on no site of C's own or sharing one, and has 1 C at 1.47 Å and 4 Si at 1.70 to 2.24 Å. The site of C that holds C and C is of kind 2 of 2, which has 4 Si at 1.89 Å in the perfect crystal.", "r²SCAN": -2.61, "HSE06": -2.71, "PBEsol": -2.38}, {"member": "C_i–C_i(+2)", "note": "The C is part of the defect itself, on no site of C's own or sharing one, and has 2 C at 1.29 to 1.41 Å and 2 Si at 1.89 to 1.98 Å. The site of C that holds C and C is of kind 1 of 2, which has 4 Si at 1.88 to 1.90 Å in the perfect crystal. The site of C that holds C and C is of kind 2 of 2, which has 4 Si at 1.89 Å in the perfect crystal. With the hole the lowest empty level lies only 0.19 eV in r²SCAN above the highest filled one, at this k-point, and the far atoms feel only part of the charge that they do of a hole in the perfect crystal (52% in r²SCAN). So some charge may have fallen towards that hole, or another final state may lie close by, and this shift is less sure.", "r²SCAN": 2.57, "HSE06": 2.72}, {"member": "C_i–C_i(0)", "note": "The C is part of the defect itself, on no site of C's own or sharing one, and has 2 C at 1.35 to 1.45 Å and 2 Si at 1.75 to 2.16 Å. The site of C that holds C and C is of kind 1 of 2, which has 4 Si at 1.88 to 1.90 Å in the perfect crystal. Another C shifts the other way, by -0.44 eV in r²SCAN.", "r²SCAN": 0.25, "HSE06": 0.24, "PBEsol": 0.22}, {"member": "Si_C(0)", "note": "The C is on or near a site of its own, 5.0 Å from the nearest part of the defect, and has 4 Si at 1.89 to 1.90 Å. It was chosen for its initial-state shift. The site of C that holds Si is of kind 2 of 2, which has 4 Si at 1.89 Å in the perfect crystal.", "r²SCAN": 0.07, "HSE06": 0.07, "PBEsol": 0.07}, {"member": "Si_C–C_i(0)", "note": "The C is part of the defect itself, on no site of C's own or sharing one, and has 1 C at 1.49 Å and 3 Si at 1.77 to 1.86 Å. The site of C that holds Si is of kind 2 of 2, which has 4 Si at 1.89 Å in the perfect crystal. With the hole the far atoms feel only part of the charge that they do of a hole in the perfect crystal (60% in r²SCAN and 57% in PBEsol). So some charge may have fallen towards that hole, or another final state may lie close by, and this shift is less sure.", "r²SCAN": -0.56, "HSE06": -0.59, "PBEsol": -0.47}, {"member": "Si_C–Si_C(+2)", "note": "The C is on or near a site of its own, 3.3 Å from the nearest part of the defect, and has 4 Si at 1.89 to 1.92 Å. It was chosen for its initial-state shift. The site of C that holds Si is of kind 1 of 2, which has 4 Si at 1.88 to 1.90 Å in the perfect crystal. The site of C that holds Si is of kind 1 of 2, which has 4 Si at 1.88 to 1.90 Å in the perfect crystal.", "r²SCAN": 0.97, "HSE06": 1.01, "PBEsol": 0.94}, {"member": "Si_C–Si_C(0)", "note": "The C is on or near a site of its own, 5.4 Å from the nearest part of the defect, and has 4 Si at 1.86 to 1.89 Å. It was chosen for its initial-state shift. The site of C that holds Si is of kind 2 of 2, which has 4 Si at 1.89 Å in the perfect crystal. The site of C that holds Si is of kind 1 of 2, which has 4 Si at 1.88 to 1.90 Å in the perfect crystal.", "r²SCAN": -0.13, "HSE06": -0.13, "PBEsol": -0.13}, {"member": "Si_C–v_C(+2)", "note": "The C is on or near a site of its own, 3.1 Å from the nearest part of the defect, and has 4 Si at 1.81 to 1.94 Å. It was chosen for its initial-state shift. The empty site of C is of kind 2 of 2, which has 4 Si at 1.89 Å in the perfect crystal. The site of C that holds Si is of kind 2 of 2, which has 4 Si at 1.89 Å in the perfect crystal.", "r²SCAN": 1.08, "HSE06": 1.1, "PBEsol": 1.04}, {"member": "Si_C–v_C(0)", "note": "The C is on or near a site of its own, 2.9 Å from the nearest part of the defect, and has 4 Si at 1.90 to 1.97 Å. It was chosen for its initial-state shift. The empty site of C is of kind 2 of 2, which has 4 Si at 1.89 Å in the perfect crystal. The site of C that holds Si is of kind 1 of 2, which has 4 Si at 1.88 to 1.90 Å in the perfect crystal. Another C's initial-state shift in r²SCAN is the other way, -0.15 eV against this one's +0.47.", "r²SCAN": 0.27, "HSE06": 0.3, "PBEsol": 0.26}, {"member": "Si_i(+2)", "note": "The C is on or near a site of its own, 1.9 Å from the nearest part of the defect, and has 5 Si at 1.86 to 2.05 Å.", "r²SCAN": 1.97, "HSE06": 1.98, "PBEsol": 1.89}, {"member": "Si_i(+4)", "note": "The C is on or near a site of its own, 1.8 Å from the nearest part of the defect, and has 5 Si at 1.83 to 2.02 Å.", "r²SCAN": 2.98, "HSE06": 3.0, "PBEsol": 2.86}, {"member": "Si_i(-2)", "note": "The C is on or near a site of its own, 1.9 Å from the nearest part of the defect, and has 4 Si at 1.78 to 1.92 Å. It was chosen for its initial-state shift. The empty site of Si is of kind 1 of 2, which has 4 C at 1.88 to 1.89 Å in the perfect crystal.", "r²SCAN": -1.51, "HSE06": -1.55, "PBEsol": -1.38}, {"member": "Si_i(0)", "note": "The C is on or near a site of its own, 1.9 Å from the nearest part of the defect, and has 5 Si at 1.89 to 2.03 Å. The empty site of Si is of kind 2 of 2, which has 4 C at 1.89 to 1.90 Å in the perfect crystal.", "r²SCAN": 0.85, "HSE06": 0.87}, {"member": "v_C(+2)", "note": "The C is on or near a site of its own, 3.1 Å from the nearest part of the defect, and has 4 Si at 1.85 to 1.92 Å. It was chosen for its initial-state shift. The empty site of C is of kind 2 of 2, which has 4 Si at 1.89 Å in the perfect crystal.", "r²SCAN": 0.95, "HSE06": 0.97, "PBEsol": 0.93}, {"member": "v_C(-2)", "note": "The C is on or near a site of its own, 3.0 Å from the nearest part of the defect, and has 4 Si at 1.85 to 2.14 Å. It was chosen for its initial-state shift. The empty site of C is of kind 2 of 2, which has 4 Si at 1.89 Å in the perfect crystal.", "r²SCAN": -1.33, "HSE06": -1.34, "PBEsol": -1.25}, {"member": "v_C(0)", "note": "The C is on or near a site of its own, 3.0 Å from the nearest part of the defect, and has 4 Si at 1.89 to 1.98 Å. It was chosen for its initial-state shift. The empty site of C is of kind 2 of 2, which has 4 Si at 1.89 Å in the perfect crystal.", "r²SCAN": 0.25, "HSE06": 0.28, "PBEsol": 0.25}, {"member": "v_C–v_C(+2)", "note": "The C is on or near a site of its own, 3.1 Å from the nearest part of the defect, and has 4 Si at 1.84 to 1.91 Å. It was chosen for its initial-state shift. The empty site of C is of kind 2 of 2, which has 4 Si at 1.89 Å in the perfect crystal. The empty site of C is of kind 1 of 2, which has 4 Si at 1.88 to 1.90 Å in the perfect crystal.", "r²SCAN": 1.0, "HSE06": 1.03, "PBEsol": 0.98}, {"member": "v_C–v_C(-2)", "note": "The C is on or near a site of its own, 3.0 Å from the nearest part of the defect, and has 4 Si at 1.85 to 2.25 Å. The empty site of C is of kind 2 of 2, which has 4 Si at 1.89 Å in the perfect crystal. The empty site of C is of kind 2 of 2, which has 4 Si at 1.89 Å in the perfect crystal.", "r²SCAN": -1.25, "HSE06": -1.23, "PBEsol": -1.17}, {"member": "v_C–v_C(0)", "note": "The C is on or near a site of its own, 3.0 Å from the nearest part of the defect, and has 4 Si at 1.87 to 1.93 Å. It was chosen for its initial-state shift. The empty site of C is of kind 2 of 2, which has 4 Si at 1.89 Å in the perfect crystal. The empty site of C is of kind 2 of 2, which has 4 Si at 1.89 Å in the perfect crystal. Another C's initial-state shift in r²SCAN is the other way, -0.29 eV against this one's +0.34.", "r²SCAN": 0.21, "HSE06": 0.23, "PBEsol": 0.2}, {"member": "v_C–v_Si(-2)", "note": "The C is on or near a site of its own, 2.1 Å from the nearest part of the defect, and has 3 Si at 1.77 to 1.79 Å. The empty site of Si is of kind 1 of 2, which has 4 C at 1.88 to 1.89 Å in the perfect crystal. The empty site of C is of kind 1 of 2, which has 4 Si at 1.88 to 1.90 Å in the perfect crystal.", "r²SCAN": -2.62, "HSE06": -2.68, "PBEsol": -2.46}, {"member": "v_Si(-4)", "note": "The C is on or near a site of its own, 2.1 Å from the nearest part of the defect, and has 3 Si at 1.77 Å. The empty site of Si is of kind 1 of 2, which has 4 C at 1.88 to 1.89 Å in the perfect crystal.", "r²SCAN": -3.42, "HSE06": -3.47, "PBEsol": -3.26}]}, {"quantity": "the Si 2p shift of the defect's own Si, or else of the one whose bonds it changes most, or if our count of bonds finds none, of the one within 5.5 Å that has the largest initial-state shift, against its own site in the perfect crystal (or, if it's on none, the mean of the sites), in eV", "methods_and_checks": ["Each is a ΔSCF shift in VASP, with a whole core hole, on r²SCAN's structure in a cell of 160 sites, and is positive for a higher binding energy. A small v is a vacancy. This method missed its lab check: r²SCAN's shifts of hosts' atoms were a mean 56% off those measured for the same bonds at surfaces, at interfaces and in films, mostly too large at charged defects and too small at neutral ones, and its shifts of guests were 89% off. That of Si–H in silicon had the wrong sign, and no metal's line was checked. In our tests on a few gas molecules, the frozen core of this PAW file for Si made Si 2p shifts about 10% larger than all-electron ΔSCF's in PySCF with bonds to F or Cl, and about 20% with bonds to O."], "members": [{"member": "C_Si(0)", "note": "The Si is on or near a site of its own, 5.1 Å from the nearest part of the defect, and has 4 C at 1.88 Å. It was chosen for its initial-state shift. The site of Si that holds C is of kind 1 of 2, which has 4 C at 1.88 to 1.89 Å in the perfect crystal.", "r²SCAN": -0.05, "HSE06": -0.05, "PBEsol": -0.05}, {"member": "C_Si–C_Si(+2)", "note": "The Si is on or near a site of its own, 2.9 Å from the nearest part of the defect, and has 4 C at 1.86 to 1.96 Å. It was chosen for its initial-state shift. The site of Si that holds C is of kind 1 of 2, which has 4 C at 1.88 to 1.89 Å in the perfect crystal. The site of Si that holds C is of kind 1 of 2, which has 4 C at 1.88 to 1.89 Å in the perfect crystal.", "r²SCAN": 0.85, "HSE06": 0.89}, {"member": "C_Si–C_i(+2)", "note": "The Si is on or near a site of its own, 3.1 Å from the nearest part of the defect, and has 4 C at 1.87 to 2.03 Å. It was chosen for its initial-state shift. The site of Si that holds C and C is of kind 1 of 2, which has 4 C at 1.88 to 1.89 Å in the perfect crystal.", "HSE06": 1.06, "PBEsol": 1.0}, {"member": "C_Si–Si_C(0)", "note": "The Si is part of the defect itself, on no site of Si's own or sharing one, and has 1 C at 1.85 Å and 3 Si at 2.19 to 2.20 Å. The site of Si that holds C is of kind 1 of 2, which has 4 C at 1.88 to 1.89 Å in the perfect crystal. The site of C that holds Si is of kind 1 of 2, which has 4 Si at 1.88 to 1.90 Å in the perfect crystal.", "r²SCAN": -2.38, "HSE06": -2.34, "PBEsol": -2.15}, {"member": "C_i(+2)", "note": "The Si is on or near a site of its own, 1.9 Å from the nearest part of the defect, and has 4 C at 1.84 to 1.89 Å. It was chosen for its initial-state shift. The site of C that holds C and C is of kind 2 of 2, which has 4 Si at 1.89 Å in the perfect crystal.", "r²SCAN": 1.27, "HSE06": 1.34, "PBEsol": 1.19}, {"member": "C_i(-2)", "note": "The Si is on or near a site of its own, 2.0 Å from the nearest part of the defect, and has 5 C at 1.84 to 1.97 Å. The site of C that holds C and C is of kind 2 of 2, which has 4 Si at 1.89 Å in the perfect crystal.", "r²SCAN": -1.11, "HSE06": -1.13, "PBEsol": -1.05}, {"member": "C_i–C_i(+2)", "note": "The Si is on or near a site of its own, 1.8 Å from the nearest part of the defect, and has 5 C at 1.79 to 1.98 Å and 2 Si at 2.63 Å. The site of C that holds C and C is of kind 1 of 2, which has 4 Si at 1.88 to 1.90 Å in the perfect crystal. The site of C that holds C and C is of kind 2 of 2, which has 4 Si at 1.89 Å in the perfect crystal. With the hole the far atoms feel only part of the charge that they do of a hole in the perfect crystal (57% in r²SCAN and 56% in PBEsol). So some charge may have fallen towards that hole, or another final state may lie close by, and this shift is less sure.", "r²SCAN": 1.29, "HSE06": 1.4, "PBEsol": 1.21}, {"member": "C_i–C_i(0)", "note": "The Si is on or near a site of its own, 1.7 Å from the nearest part of the defect, and has 5 C at 1.71 to 2.16 Å. The site of C that holds C and C is of kind 1 of 2, which has 4 Si at 1.88 to 1.90 Å in the perfect crystal.", "r²SCAN": -0.88, "HSE06": -0.9}, {"member": "Si_C(0)", "note": "The Si is part of the defect itself, on no site of Si's own or sharing one, and has 4 Si at 2.15 Å. The site of C that holds Si is of kind 2 of 2, which has 4 Si at 1.89 Å in the perfect crystal.", "r²SCAN": -3.15, "HSE06": -3.11, "PBEsol": -2.84}, {"member": "Si_C–C_i(0)", "note": "The Si is part of the defect itself, on no site of Si's own or sharing one, and has 1 C at 1.86 Å and 4 Si at 2.15 to 2.30 Å. The site of C that holds Si is of kind 2 of 2, which has 4 Si at 1.89 Å in the perfect crystal.", "r²SCAN": -2.07, "HSE06": -2.01, "PBEsol": -1.84}, {"member": "Si_C–Si_C(+2)", "note": "The Si is part of the defect itself, on no site of Si's own or sharing one, and has 5 Si at 2.18 to 2.55 Å. The site of C that holds Si is of kind 1 of 2, which has 4 Si at 1.88 to 1.90 Å in the perfect crystal. The site of C that holds Si is of kind 1 of 2, which has 4 Si at 1.88 to 1.90 Å in the perfect crystal. Another Si shifts the other way, by +0.72 eV in r²SCAN.", "HSE06": -0.89}, {"member": "Si_C–Si_C(0)", "note": "The Si is part of the defect itself, on no site of Si's own or sharing one, and has 4 Si at 2.14 to 2.16 Å. The site of C that holds Si is of kind 2 of 2, which has 4 Si at 1.89 Å in the perfect crystal. The site of C that holds Si is of kind 1 of 2, which has 4 Si at 1.88 to 1.90 Å in the perfect crystal.", "r²SCAN": -3.06, "HSE06": -3.01, "PBEsol": -2.75}, {"member": "Si_C–v_C(+2)", "note": "The Si is part of the defect itself, on no site of Si's own or sharing one, and has 4 Si at 2.15 to 2.20 Å. The empty site of C is of kind 2 of 2, which has 4 Si at 1.89 Å in the perfect crystal. The site of C that holds Si is of kind 2 of 2, which has 4 Si at 1.89 Å in the perfect crystal. Another Si shifts the other way, by +1.29 eV in r²SCAN.", "r²SCAN": -2.07, "HSE06": -2.02, "PBEsol": -1.79}, {"member": "Si_C–v_C(0)", "note": "The Si is part of the defect itself, on no site of Si's own or sharing one, and has 4 Si at 2.16 to 2.23 Å. The empty site of C is of kind 2 of 2, which has 4 Si at 1.89 Å in the perfect crystal. The site of C that holds Si is of kind 1 of 2, which has 4 Si at 1.88 to 1.90 Å in the perfect crystal.", "r²SCAN": -2.74, "HSE06": -2.68, "PBEsol": -2.45}, {"member": "Si_i(+2)", "note": "The Si is part of the defect itself, on no site of Si's own or sharing one, and has 3 C at 1.86 Å and 6 Si at 2.30 to 2.36 Å.", "r²SCAN": 0.86, "HSE06": 0.9, "PBEsol": 0.85}, {"member": "Si_i(+4)", "note": "The Si is part of the defect itself, on no site of Si's own or sharing one, and has 4 C at 1.82 to 1.83 Å and 6 Si at 2.39 to 2.40 Å.", "r²SCAN": 3.58, "HSE06": 3.66, "PBEsol": 3.34}, {"member": "Si_i(-2)", "note": "The Si is part of the defect itself, on no site of Si's own or sharing one, and has 2 C at 1.83 to 1.90 Å and 4 Si at 2.03 to 2.56 Å. The empty site of Si is of kind 1 of 2, which has 4 C at 1.88 to 1.89 Å in the perfect crystal.", "r²SCAN": -3.17, "HSE06": -3.22, "PBEsol": -2.89}, {"member": "Si_i(0)", "note": "The Si is part of the defect itself, on no site of Si's own or sharing one, and has 3 C at 1.78 to 1.97 Å and 4 Si at 2.15 to 2.40 Å. The empty site of Si is of kind 2 of 2, which has 4 C at 1.89 to 1.90 Å in the perfect crystal.", "r²SCAN": -0.95, "HSE06": -0.95}, {"member": "v_C(+2)", "note": "The Si is on or near a site of its own, 2.0 Å from the nearest part of the defect, and has 3 C at 1.85 Å. The empty site of C is of kind 2 of 2, which has 4 Si at 1.89 Å in the perfect crystal.", "r²SCAN": 0.93, "HSE06": 1.04, "PBEsol": 0.92}, {"member": "v_C(-2)", "note": "The Si is on or near a site of its own, 1.2 Å from the nearest part of the defect, and has 3 C at 2.14 to 2.16 Å and 3 Si at 2.46 to 2.47 Å. The empty site of C is of kind 2 of 2, which has 4 Si at 1.89 Å in the perfect crystal.", "r²SCAN": -1.48, "HSE06": -1.37, "PBEsol": -1.35}, {"member": "v_C(0)", "note": "The Si is on or near a site of its own, 1.8 Å from the nearest part of the defect, and has 3 C at 1.87 to 2.01 Å. The empty site of C is of kind 2 of 2, which has 4 Si at 1.89 Å in the perfect crystal.", "r²SCAN": -0.37, "HSE06": -0.32, "PBEsol": -0.3}, {"member": "v_C–v_C(+2)", "note": "The Si is on or near a site of its own, 1.4 Å from the nearest part of the defect, and has 2 C at 1.94 Å and 1 Si at 2.40 Å. The empty site of C is of kind 2 of 2, which has 4 Si at 1.89 Å in the perfect crystal. The empty site of C is of kind 1 of 2, which has 4 Si at 1.88 to 1.90 Å in the perfect crystal.", "r²SCAN": 0.25, "HSE06": 0.35, "PBEsol": 0.35}, {"member": "v_C–v_C(-2)", "note": "The Si is on or near a site of its own, 1.0 Å from the nearest part of the defect, and has 2 C at 2.15 to 2.25 Å and 3 Si at 2.33 to 2.42 Å. The empty site of C is of kind 2 of 2, which has 4 Si at 1.89 Å in the perfect crystal. The empty site of C is of kind 2 of 2, which has 4 Si at 1.89 Å in the perfect crystal. With the hole the far atoms feel only part of the charge that they do of a hole in the perfect crystal (63% in PBEsol). So some charge may have fallen towards that hole, or another final state may lie close by, and this shift is less sure.", "r²SCAN": -2.02, "HSE06": -1.87, "PBEsol": -1.84}, {"member": "v_C–v_C(0)", "note": "The Si is on or near a site of its own, 1.1 Å from the nearest part of the defect, and has 2 C at 2.14 to 2.18 Å and 3 Si at 2.32 to 2.43 Å. The empty site of C is of kind 2 of 2, which has 4 Si at 1.89 Å in the perfect crystal. The empty site of C is of kind 2 of 2, which has 4 Si at 1.89 Å in the perfect crystal.", "r²SCAN": -1.16, "HSE06": -1.05, "PBEsol": -0.99}, {"member": "v_C–v_Si(-2)", "note": "The Si is on or near a site of its own, 1.9 Å from the nearest part of the defect, and has 3 C at 1.88 Å. The empty site of Si is of kind 1 of 2, which has 4 C at 1.88 to 1.89 Å in the perfect crystal. The empty site of C is of kind 1 of 2, which has 4 Si at 1.88 to 1.90 Å in the perfect crystal. With the hole the far atoms feel only part of the charge that they do of a hole in the perfect crystal (51% in r²SCAN and 53% in PBEsol). So some charge may have fallen towards that hole, or another final state may lie close by, and this shift is less sure.", "r²SCAN": -0.62, "HSE06": -0.45, "PBEsol": -0.61}, {"member": "v_Si(-4)", "note": "The Si is on or near a site of its own, 3.0 Å from the nearest part of the defect, and has 4 C at 1.77 to 1.92 Å. It was chosen for its initial-state shift. The empty site of Si is of kind 1 of 2, which has 4 C at 1.88 to 1.89 Å in the perfect crystal.", "r²SCAN": -1.95, "HSE06": -1.96, "PBEsol": -1.89}]}]}